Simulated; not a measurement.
{"material": "I4/mcm Ta₂Ni(110) on P4₁2₁2 TeO₂(101)", "family": "metals on semiconductors and insulators", "design": {"substrate": "TeO2", "film": "Ta2Ni", "fit": 1}, "method": "One abrupt interface between two stoichiometric slabs in vacuum, at 0 K, with the film strained to the substrate. Indices are on the axes of each space group's standard setting. Each crystal was relaxed beforehand in r²SCAN+rVV10 in VASP. The learned potential PET-MAD ranked its faces and endings, and with D3 chose the arrangement, and but for magnetic metals and some other magnets set the film's thinning and inner displacements and each slab's far face, which DFT holds as they are. r²SCAN+rVV10 in our DFT code (PAW, 480 eV, dipole correction) relaxed up to 6 Å on each side of the interface, and the same atoms of each slab alone, for up to three pairs of endings. The values are those of the pair with the highest work of separation less the cost of its two cuts, which is the potential's less what the bare slabs gain in DFT. Band edges are those of the unstrained bulk crystals in HSE06, plus any spin–orbit shift from r²SCAN in VASP, lined up by the atoms' potentials in each slab's middle, and followed to the interface along any field there.", "check_against_measurements": {"summary": "The barriers were compared with published measurements on 249 pairs, whatever face was measured and with a pair's two barriers related by its measured gap, and were 0.45 eV off for electrons and 0.53 for holes (root mean square), with the largest misses on wide gaps. Their differences between two substrates under one metal beat predicting none, though for electrons only narrowly without the gaps of over 5 eV, but those between two metals on one substrate didn't: they were 0.44 eV off against 0.38, though 70% of those measured at 0.2 eV or more had the right sign. The works were compared with those of 62 pairs, mostly from liquid drops on ceramics or glass and then raised by 28% (the median by which the solid metals' calculated surface energies exceed their liquids' measured surface tensions), and were 0.76 J/m² too high on average, most of all on nitrides, SiC and diamond, and their differences were worse than predicting none (1.04 against 0.54 J/m²). The dipole is unchecked. Where two metals' barriers were calculated to differ by 0.65 eV or more, the measured difference was typically a third of that, so a ranking of metals is the calculation's, and may not hold in real contacts. The 25 electron barriers that were calculated at 0.6 eV or less, with 1.5 eV or more for holes, were 0.5 eV too low on average. About a fifth of the library was added after this comparison: most of its magnets, ordered alloys and semimetals, every crystal of over 24 atoms, and those with Pr, Nd or a noble gas. Eleven electron barriers with those metals, seven of them Cr's, were then 0.77 eV off, or 0.43 without Cr on BN, which was 2.2 eV too low. Three more were stopped unfinished.", "properties": {"electron barrier": {"bar": "missed, with an error in a change of substrate of 0.63 eV, against a bar of 0.40 and 1.31 for predicting no change", "least_change_taken_as_resolved": "0.65 eV"}, "hole barrier": {"bar": "missed, with an error in a change of substrate of 0.80 eV, against a bar of 0.40 and 1.71 for predicting no change", "least_change_taken_as_resolved": "0.8 eV"}}, "failed": {"a barrier's change between two metals on one substrate": "an error of 0.44 eV, against a bar of 0.40 and 0.38 for predicting no change", "work of separation": "an error in a change of 1.04 J/m², against a bar of 0.45 and 0.54 for predicting no change"}}, "known_limit": "Against measurements of liquid metals on crystals with a gap, this method's works of separation did worse than predicting no change. They are those of ideal, clean faces, and can be many times the measured ones, above all on diamond, SiC and nitrides.", "warnings": ["Nothing tests how far the two crystals would react in time, or whether this interface could be grown. Other faces, endings or oxygen contents can give very different values."], "caution": "Some of these results are doubtful; see the notes after them.", "substrate": {"formula": "TeO2", "space_group": "P4_12_12", "lattice_lengths_A": [4.776, 4.776, 7.6], "face": "(101)", "cells_in_the_ending": 1, "outer_planes_before_relaxing": "TeO₂, TeO at 0.9 Å, O at 1.2 Å, TeO at 1.7 Å", "on_the_relaxed_bare_face": "each element's outermost atom lies at a depth of 0.0 Å for O and 0.1 Å for Te", "hse06_gap_eV": 4.13, "r2scan_rvv10_gap_without_spin_orbit_coupling_eV": 3.46, "spin_orbit_coupling_included": true, "bare_ionisation_energy_eV": 7.07, "bare_electron_affinity_eV": 2.94}, "film": {"formula": "Ta2Ni", "space_group": "I4/mcm", "lattice_lengths_A": [6.167, 6.167, 4.831], "face": "(110)", "cells_in_the_ending": 1, "outer_planes_before_relaxing": "Ta₂, Ta at 1.4 Å, Ni₂ at 2.2 Å, Ta at 3.0 Å", "on_the_relaxed_bare_face": "each element's outermost atom lies at a depth of 0.0 Å for Ta and 2.0 Å for Ni", "note": "The lattice lengths are the unstrained crystal's, and the bare levels the strained film's.", "bare_work_function_eV": 3.93}, "fit": "2 cells of Ta₂Ni(110) on 1 of TeO₂(101), with [001] along [010], in 42.9 Å² and 96 atoms; the film is strained by +2.9% and −1.1% in the plane and −1.0% along its normal", "values": {"electron_barrier_eV": 0.8, "hole_barrier_eV": 3.32, "work_of_separation_J_per_m2": 4.9, "shortest_distance_across_A": 1.98, "interface_dipole_eV": 0.19}, "standard_errors": {}, "definitions": {"electron_barrier_eV": "The substrate's conduction edge less the Fermi level.", "hole_barrier_eV": "The Fermi level less the substrate's valence edge.", "work_of_separation_J_per_m2": "The energy to part the interface into two relaxed slabs, with the film still strained.", "shortest_distance_across_A": "The shortest distance between an atom of the substrate and one of the film.", "interface_dipole_eV": "How far joining raises the film's levels against the substrate's, from where a common vacuum level puts them."}, "search": ["the learned potential PET-MAD, with D3's dispersion, relaxed 30 placings of 3 pairs of endings, and has a work of separation of 4.89 J/m² for this one", "TeO₂ ends, before relaxing and in one cell of its face, in TeO₂, TeO at 0.9 Å, O at 1.2 Å, TeO at 1.7 Å", "Ta₂Ni ends, before relaxing and in one cell of its face, in Ta₂, Ta at 1.4 Å, Ni₂ at 2.2 Å, Ta at 3.0 Å"], "other_endings": ["in the same DFT with Ta₂Ni ending in Ta, Ni₂ at 0.8 Å, Ta at 1.6 Å, Ta₂ at 3.0 Å, which ranks 1.09 J/m² behind: electron barrier 0.68 eV, hole barrier 3.44 eV, dipole +0.33 eV and work of separation 3.83 J/m², with a bare work function of 3.95 eV for Ta₂Ni and Ta–O nearest across (its joined cell's furthest atom, of O, moved 2.60 Å; less sure, for a rearranged joined cell and the start of a reaction or of mixing)"], "bonding": "shortest distance across 1.98 Å (Ta–O, the film's atom first); contacts within 1.17 times their covalent radii and 0.7 Å of both atoms' shortest: Ta–O 23.3 per nm² at 1.98–2.16 Å, Ta–Te 2.3 per nm² at 2.72 Å", "structure": {"cell_A": [[4.776, 0.0, 0.0], [0.0, 8.976, 0.0], [0.0, 0.0, 46.08]], "symbols": "Te O O O Te O O Te O O O Te Te O O O Te O O Te O O O Te Te O O O Te O O Te O O O Te Te O O O Te O O Te O O O Te Te O O O Te O O Te O O O Te Ta Ni Ni Ta Ta Ta Ta Ni Ni Ta Ta Ta Ta Ni Ni Ta Ta Ta Ta Ni Ni Ta Ta Ta Ta Ni Ni Ta Ta Ta Ta Ni Ni Ta Ta Ta", "substrate_atoms": 60, "positions_from_the_learned_potential_A": [[4.73, 7.47, 7.24], [0.72, 5.41, 7.38], [3.87, 0.23, 7.14], [4.03, 2.97, 7.64], [2.68, 1.7, 7.97], [3.37, 6.71, 8.32], [1.03, 8.15, 8.72], [0.17, 4.39, 8.86], [1.56, 3.12, 9.12], [1.62, 5.57, 10.01], [3.11, 1.05, 9.7], [2.27, 7.32, 10.0], [4.69, 1.4, 11.15], [0.66, 7.74, 11.31], [4.13, 3.18, 11.36], [3.63, 5.8, 11.87], [2.5, 4.29, 12.17], [3.54, 0.51, 12.37], [1.16, 1.86, 12.79], [0.11, 7.05, 13.0], [1.23, 5.57, 13.28], [1.73, 8.14, 13.81], [3.04, 3.69, 13.87], [2.28, 0.96, 14.01], [4.67, 3.95, 15.2], [0.66, 1.22, 15.34], [4.12, 5.74, 15.4], [3.62, 8.32, 15.93], [2.5, 6.83, 16.21], [3.54, 3.05, 16.42], [1.16, 4.4, 16.84], [0.11, 0.62, 17.04], [1.23, 8.11, 17.33], [1.73, 1.71, 17.85], [3.04, 6.23, 17.91], [2.28, 3.5, 18.05], [4.67, 6.49, 19.25], [0.66, 3.76, 19.38], [4.12, 8.29, 19.45], [3.62, 1.88, 19.97], [2.5, 0.4, 20.26], [3.54, 5.59, 20.46], [1.16, 6.94, 20.88], [0.11, 3.13, 21.08], [1.32, 1.72, 21.39], [1.67, 4.3, 21.99], [3.09, 8.7, 21.97], [2.32, 6.08, 22.08], [4.51, 8.84, 23.49], [1.29, 4.77, 25.51], [3.99, 1.87, 23.67], [3.74, 4.43, 23.78], [2.55, 3.0, 24.24], [0.7, 6.58, 23.59], [4.31, 0.89, 26.38], [4.52, 5.87, 25.1], [4.57, 4.46, 27.48], [0.61, 7.24, 26.5], [3.05, 3.21, 26.14], [2.24, 0.25, 26.24], [1.9, 5.47, 38.94], [0.71, 3.23, 38.48], [3.1, 3.23, 38.48], [4.29, 5.47, 37.63], [1.9, 4.06, 36.3], [1.9, 6.87, 36.3], [4.29, 5.47, 34.93], [3.1, 3.22, 34.18], [0.71, 3.22, 34.18], [1.91, 5.47, 33.4], [4.29, 4.04, 32.0], [4.3, 6.85, 32.06], [1.9, 5.4, 30.64], [0.72, 3.19, 29.85], [3.07, 3.21, 29.82], [4.29, 5.5, 29.16], [1.77, 4.14, 27.51], [2.01, 6.9, 27.96], [4.29, 0.98, 38.94], [3.1, 7.71, 38.48], [0.71, 7.71, 38.48], [1.9, 0.98, 37.63], [4.29, 8.55, 36.3], [4.29, 2.39, 36.3], [1.91, 0.98, 34.93], [0.71, 7.71, 34.18], [3.1, 7.71, 34.18], [4.29, 0.98, 33.4], [1.91, 8.59, 32.06], [1.91, 2.4, 32.04], [4.29, 1.02, 30.6], [3.12, 7.76, 29.98], [0.75, 7.71, 29.97], [1.89, 1.05, 29.01], [4.39, 8.44, 27.89], [4.23, 2.4, 27.7]], "relaxed_positions_A": [[4.73, 7.47, 7.24], [0.72, 5.41, 7.38], [3.87, 0.23, 7.14], [4.03, 2.97, 7.64], [2.68, 1.7, 7.97], [3.37, 6.71, 8.32], [1.03, 8.15, 8.72], [0.17, 4.39, 8.86], [1.56, 3.12, 9.12], [1.62, 5.57, 10.01], [3.11, 1.05, 9.7], [2.27, 7.32, 10.0], [4.69, 1.4, 11.15], [0.66, 7.74, 11.31], [4.13, 3.18, 11.36], [3.63, 5.8, 11.87], [2.5, 4.29, 12.17], [3.54, 0.51, 12.37], [1.16, 1.86, 12.79], [0.11, 7.05, 13.0], [1.23, 5.57, 13.28], [1.73, 8.14, 13.81], [3.04, 3.69, 13.87], [2.28, 0.96, 14.01], [4.67, 3.95, 15.2], [0.66, 1.22, 15.34], [4.12, 5.74, 15.4], [3.62, 8.32, 15.93], [2.5, 6.83, 16.21], [3.54, 3.05, 16.42], [1.16, 4.4, 16.84], [0.11, 0.62, 17.04], [1.23, 8.11, 17.33], [1.73, 1.71, 17.85], [3.04, 6.23, 17.91], [2.28, 3.5, 18.05], [4.67, 6.49, 19.25], [0.66, 3.76, 19.38], [4.12, 8.29, 19.45], [3.62, 1.88, 19.97], [2.5, 0.4, 20.26], [3.54, 5.59, 20.46], [1.16, 6.94, 20.88], [0.12, 3.14, 21.08], [1.32, 1.72, 21.36], [1.65, 4.29, 21.96], [3.08, 8.69, 21.96], [2.26, 6.07, 22.11], [4.44, 8.89, 23.45], [1.42, 4.65, 25.4], [4.06, 1.87, 23.55], [3.73, 4.39, 23.64], [2.59, 2.99, 24.19], [0.64, 6.51, 23.54], [4.57, 0.82, 26.22], [4.62, 5.75, 25.11], [4.75, 4.35, 27.36], [0.72, 7.06, 26.36], [3.25, 3.17, 26.01], [2.25, 0.37, 26.37], [2.04, 5.42, 38.88], [0.85, 3.18, 38.42], [3.24, 3.18, 38.42], [4.43, 5.42, 37.57], [2.04, 4.01, 36.24], [2.04, 6.83, 36.24], [4.43, 5.42, 34.87], [3.24, 3.17, 34.11], [0.85, 3.17, 34.11], [2.05, 5.42, 33.34], [4.42, 3.98, 31.92], [4.44, 6.82, 31.98], [2.07, 5.4, 30.57], [0.89, 3.16, 29.76], [3.23, 3.17, 29.72], [4.45, 5.44, 29.04], [1.94, 4.13, 27.42], [2.16, 6.79, 27.84], [4.43, 0.94, 38.88], [3.24, 7.66, 38.42], [0.85, 7.67, 38.42], [2.04, 0.93, 37.57], [4.43, 8.5, 36.24], [4.43, 2.34, 36.24], [2.05, 0.93, 34.87], [0.85, 7.66, 34.11], [3.24, 7.66, 34.11], [4.43, 0.93, 33.34], [2.06, 8.51, 31.97], [2.03, 2.35, 31.96], [4.47, 0.98, 30.56], [3.28, 7.71, 29.85], [0.87, 7.66, 29.84], [2.08, 0.98, 29.01], [4.55, 8.41, 27.75], [4.38, 2.32, 27.61]], "largest_force_eV_per_A": 0.057}, "notes_on_the_results": {"warnings": ["The joined cell has rearranged, moving an atom of O in TeO₂ by 2.7 Å, and another search could end elsewhere.", "The crystals have begun to react or mix, and the values include that. These atoms have lost at least half of their shortest bonds to their own crystal, and are bonded to the other: 3 O of TeO₂ (from Te to Ta) and 1 Te of TeO₂ (from O to Ta)."]}, "run_times": ["structure search with the learned potential PET-MAD and D3 (96 atoms): 376 s on 16 vCPUs (AMD EPYC).", "r²SCAN+rVV10 potentials and edges of a bulk crystal in our DFT code (12 atoms): 5 s on 16 vCPUs (AMD EPYC).", "HSE06 band edges of a bulk crystal in our DFT code (12 atoms): 10 s on 16 vCPUs (AMD EPYC).", "r²SCAN+rVV10 relaxation of a slab in our DFT code, 5 runs (36 to 96 atoms): 46 to 417 s each on 16 vCPUs (AMD EPYC, Intel Xeon).", "r²SCAN+rVV10 single point of a slab in our DFT code, 5 runs (36 to 96 atoms): 41 to 442 s each on 16 vCPUs (AMD EPYC, Intel Xeon)."]}